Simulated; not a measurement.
{"material": "I-42d MgGeAs₂(100) on Pmc2₁ AlInN₂(100) [wurtzite (11-20)]", "family": "junctions of semiconductors and insulators", "design": {"substrate": "AlInN2", "film": "MgGeAs2", "fit": 1}, "method": "One abrupt interface between two stoichiometric slabs in vacuum, at 0 K, with the film strained to the substrate. Indices are on the axes of each space group's standard setting. Each crystal was relaxed beforehand in r²SCAN+rVV10 in VASP. The learned potential PET-MAD ranked its faces and endings, and with D3 chose the arrangement, and but for magnetic metals and some other magnets set the film's thinning and inner displacements and each slab's far face, which DFT holds as they are. r²SCAN+rVV10 in our DFT code (PAW, 480 eV, dipole correction) relaxed up to 6 Å on each side of the interface, and the same atoms of each slab alone, for up to three pairs of endings. The values are those of the pair with the highest work of separation less the cost of its two cuts, which is the potential's less what the bare slabs gain in DFT. Band edges are those of the unstrained bulk crystals in HSE06, plus any spin–orbit shift from r²SCAN in VASP, lined up by the atoms' potentials in each slab's middle, and followed to the interface along any field there.", "check_against_measurements": {"summary": "The valence offsets were compared with published measurements on 103 pairs, whatever face was measured, and the conduction offsets on 40, many of them derived from measured gaps. They were 0.91 and 0.93 eV off (root mean square). Half of the valence offsets were within 0.38 eV, but 19 missed by over 1 eV, and the worst by 3.9 eV. Sorted afterwards, those with a face that is said to be made neutral by a partly filled plane, or with a warning of a field, did no better than predicting no change, and those with a gap of over 6 eV were about 1.2 eV off. The work and the dipole are unchecked. About a fifth of the library was added after this comparison: most of its magnets, ordered alloys and semimetals, every crystal of over 24 atoms, and those with Pr, Nd or a noble gas.", "properties": {"valence offset": {"bar": "missed, with a mean error in a change of 0.92 eV, against a bar of 0.35 and 1.76 for predicting no change", "least_change_taken_as_resolved": "0.95 eV"}, "conduction offset": {"bar": "missed, with a mean error in a change of 0.70 eV, against a bar of 0.35 and 1.42 for predicting no change", "least_change_taken_as_resolved": "0.95 eV"}}}, "warnings": ["Under this face, AlInN₂'s ordered cell has planes with unlike shares of In and Al, where a random alloy's are alike. So its bare levels and the values belong to this ordering and ending, and needn't be the alloy's.", "AlInN₂ is a small ordered cell, which stands for a crystal whose mixed atoms are usually disordered. Its gap and band edges may differ from a random one's by a few tenths of an eV.", "Nothing tests how far the two crystals would react in time, or whether this interface could be grown. Other faces, endings or oxygen contents can give very different values."], "caution": "Some of these results are doubtful; see the notes after them.", "substrate": {"formula": "AlInN2", "space_group": "Pmc2_1", "lattice_lengths_A": [3.288, 5.762, 5.368], "face": "(100)", "cells_in_the_ending": 1, "outer_planes_before_relaxing": "In₂N₂, Al₂N₂ at 1.6 Å", "on_the_relaxed_bare_face": "each element's outermost atom lies at a depth of 0.0 Å for N, 0.0 Å for In and 1.6 Å for Al", "hse06_gap_eV": 2.51, "r2scan_rvv10_gap_without_spin_orbit_coupling_eV": 1.75, "spin_orbit_coupling_included": true, "bare_ionisation_energy_eV": 5.72, "bare_electron_affinity_eV": 3.2}, "film": {"formula": "MgGeAs2", "space_group": "I-42d", "lattice_lengths_A": [5.944, 5.944, 11.071], "face": "(100)", "cells_in_the_ending": 1, "outer_planes_before_relaxing": "As₂, Mg₂Ge₂ at 1.5 Å, As₄ at 3.0 Å (the cut goes through a plane of As₄, and leaves it partly filled, with As₂)", "on_the_relaxed_bare_face": "each element's outermost atom lies at a depth of 0.0 Å for As, 1.6 Å for Ge and 1.8 Å for Mg", "note": "The lattice lengths are the unstrained crystal's, and the bare levels the strained film's.", "hse06_gap_eV": 1.51, "r2scan_rvv10_gap_without_spin_orbit_coupling_eV": 1.25, "spin_orbit_coupling_included": true, "bare_ionisation_energy_eV": 5.22, "bare_electron_affinity_eV": 3.71}, "fit": "1 cell of MgGeAs₂(100) on 2 of AlInN₂(100), with [010] along [010], in 61.9 Å² and 160 atoms; the film is strained by −3.0% and −3.1% in the plane and +3.2% along its normal", "values": {"valence_offset_eV": 1.95, "conduction_offset_eV": 0.95, "work_of_separation_J_per_m2": 1.61, "shortest_distance_across_A": 1.93, "interface_dipole_eV": 1.46, "alignment": "staggered (type II), with the lower conduction edge in AlInN₂ and the higher valence edge in MgGeAs₂"}, "standard_errors": {"work_of_separation_J_per_m2": 0.04, "valence_offset_eV": 0.6, "conduction_offset_eV": 0.6, "interface_dipole_eV": 0.93, "shortest_distance_across_A": 0.04}, "definitions": {"valence_offset_eV": "The film's valence edge less the substrate's.", "conduction_offset_eV": "The film's conduction edge less the substrate's.", "work_of_separation_J_per_m2": "The energy to part the interface into two relaxed slabs, with the film still strained.", "shortest_distance_across_A": "The shortest distance between an atom of the substrate and one of the film.", "interface_dipole_eV": "How far joining raises the film's levels against the substrate's, from where a common vacuum level puts them.", "standard_errors": "Rough allowances for tied endings, a field in a slab, charge in r²SCAN's bands or a semimetal's gap on the k-mesh. They aren't statistical, and leave out the method's own error."}, "search": ["the learned potential PET-MAD, with D3's dispersion, relaxed 64 placings of 4 pairs of endings, and has a work of separation of 1.68 J/m² for this one", "AlInN₂ ends, before relaxing and in one cell of its face, in In₂N₂, Al₂N₂ at 1.6 Å", "MgGeAs₂ ends, before relaxing and in one cell of its face, in As₂, Mg₂Ge₂ at 1.5 Å, As₄ at 3.0 Å (the cut goes through a plane of As₄, and leaves it partly filled, with As₂)", "AlInN₂'s indices are on its ordered cell's axes, and its (100) is the (11-20) face of its parent wurtzite"], "other_endings": ["in the same DFT with MgGeAs₂ ending in MgGe, As₄ at 1.5 Å, Mg₂Ge₂ at 3.0 Å (the cut goes through a plane of Mg₂Ge₂, and leaves it partly filled, with MgGe), which ranks 0.02 J/m² behind: valence offset +0.76 eV, conduction offset −0.24 eV, dipole −0.40 eV and work of separation 1.69 J/m², with a bare ionisation energy of 4.56 eV for MgGeAs₂ and Ge–N nearest across (its joined cell's furthest atom, of Ge, moved 0.99 Å; less sure, for a rearranged bare slab)", "in the same DFT with AlInN₂ ending in Al₂N₂, In₂N₂ at 1.6 Å and MgGeAs₂ ending in MgGe, As₄ at 1.5 Å, Mg₂Ge₂ at 3.0 Å (the cut goes through a plane of Mg₂Ge₂, and leaves it partly filled, with MgGe), which ranks 0.34 J/m² behind: valence offset +1.42 eV, conduction offset +0.42 eV, dipole −0.81 eV and work of separation 1.37 J/m², with a bare ionisation energy of 6.79 eV for AlInN₂, a bare ionisation energy of 4.56 eV for MgGeAs₂ and Ge–N nearest across (its joined cell's furthest atom, of Mg, moved 1.30 Å; less sure, for a rearranged joined cell and a rearranged bare slab)", "another pair of endings ties with the first, in this ranking or in the potential's alone, so its values could have come first"], "bonding": "shortest distance across 1.93 Å (As–N, the film's atom first); contacts within 1.17 times their covalent radii and 0.7 Å of both atoms' shortest: As–N 3.2 per nm² at 1.93–1.94 Å, Mg–N 3.2 per nm² at 2.07–2.13 Å, As–In 3.2 per nm² at 2.57–2.58 Å, Ge–In 1.6 per nm² at 2.72 Å", "structure": {"cell_A": [[0.0, 5.762, 0.0], [-10.736, 0.0, 0.0], [0.0, 0.0, 57.6]], "symbols": "Al Al N N In In N N Al Al N N In In N N Al Al N N In In N N Al Al N N In In N N Al Al N N In In N N Al Al N N In In N N Al Al N N In In N N Al Al N N In In N N Al Al N N In In N N Al Al N N In In N N Al Al N N In In N N Al Al N N In In N N As As Mg Mg Ge Ge As As As As Mg Mg Ge Ge As As As As Mg Mg Ge Ge As As As As Mg Mg Ge Ge As As As As Mg Mg Ge Ge As As As As Mg Mg Ge Ge As As As As Mg Mg Ge Ge As As As As Mg Mg Ge Ge As As", "substrate_atoms": 96, "positions_from_the_learned_potential_A": [[-2.61, 3.59, 7.32], [-5.29, 2.18, 7.32], [-0.86, 3.67, 7.0], [-3.54, 2.1, 7.0], [-5.39, 4.79, 8.59], [-2.71, 0.98, 8.59], [-3.22, 4.67, 8.71], [-0.54, 1.09, 8.71], [-2.67, 3.79, 10.34], [-5.35, 1.97, 10.34], [-0.78, 3.68, 10.3], [-3.47, 2.08, 10.3], [-5.36, 4.75, 11.96], [-2.68, 1.01, 11.96], [-3.18, 4.67, 11.96], [-0.5, 1.09, 11.96], [-2.67, 3.81, 13.6], [-5.36, 1.96, 13.6], [-0.8, 3.65, 13.6], [-3.48, 2.11, 13.6], [-5.36, 4.75, 15.25], [-2.68, 1.01, 15.25], [-3.18, 4.67, 15.25], [-0.5, 1.09, 15.25], [-2.67, 3.81, 16.89], [-5.36, 1.96, 16.89], [-0.8, 3.65, 16.89], [-3.48, 2.11, 16.89], [-5.36, 4.75, 18.53], [-2.68, 1.01, 18.53], [-3.18, 4.67, 18.53], [-0.5, 1.09, 18.53], [-2.67, 3.81, 20.18], [-5.36, 1.96, 20.18], [-0.8, 3.65, 20.18], [-3.48, 2.11, 20.18], [-5.35, 4.76, 21.79], [-2.67, 1.0, 21.81], [-3.18, 4.65, 21.85], [-0.5, 1.1, 21.83], [-2.67, 3.77, 23.49], [-5.35, 1.93, 23.33], [-0.79, 3.67, 23.51], [-3.48, 2.06, 23.48], [-5.3, 4.57, 25.1], [-2.8, 0.93, 25.19], [-3.18, 4.55, 25.17], [-0.63, 1.06, 25.08], [-7.98, 3.59, 7.32], [-10.66, 2.18, 7.32], [-6.23, 3.67, 7.0], [-8.91, 2.1, 7.0], [-0.03, 4.79, 8.59], [-8.08, 0.98, 8.59], [-8.59, 4.67, 8.71], [-5.9, 1.09, 8.71], [-8.04, 3.79, 10.34], [-10.72, 1.97, 10.34], [-6.15, 3.68, 10.3], [-8.83, 2.08, 10.3], [-10.73, 4.75, 11.96], [-8.05, 1.01, 11.96], [-8.55, 4.67, 11.96], [-5.87, 1.09, 11.96], [-8.04, 3.81, 13.6], [-10.73, 1.96, 13.6], [-6.16, 3.65, 13.6], [-8.85, 2.11, 13.6], [-10.73, 4.75, 15.25], [-8.05, 1.01, 15.25], [-8.55, 4.67, 15.25], [-5.87, 1.09, 15.25], [-8.04, 3.81, 16.89], [-10.73, 1.96, 16.89], [-6.16, 3.65, 16.89], [-8.85, 2.11, 16.89], [-10.73, 4.75, 18.53], [-8.05, 1.01, 18.53], [-8.55, 4.67, 18.53], [-5.87, 1.09, 18.53], [-8.04, 3.81, 20.18], [-10.73, 1.96, 20.18], [-6.16, 3.65, 20.18], [-8.85, 2.11, 20.18], [-0.02, 4.75, 21.82], [-8.08, 1.02, 21.83], [-8.58, 4.7, 21.79], [-5.9, 1.06, 21.76], [-8.03, 3.85, 23.38], [-0.05, 1.95, 23.49], [-6.17, 3.62, 23.41], [-8.89, 2.18, 23.48], [-0.01, 4.73, 25.16], [-8.1, 1.25, 25.19], [-8.52, 4.87, 24.96], [-5.91, 0.99, 24.88], [-0.66, 1.18, 50.6], [-2.27, 5.06, 50.37], [-5.74, 2.41, 48.54], [-9.71, 0.47, 48.77], [-1.35, 3.0, 48.96], [-3.93, 0.51, 48.97], [-2.53, 1.66, 47.36], [-5.07, 4.64, 47.52], [-10.45, 4.15, 47.54], [-7.82, 1.5, 47.29], [-1.1, 0.01, 45.93], [-3.89, 3.09, 45.8], [-6.48, 0.02, 45.91], [-9.18, 2.96, 45.89], [-7.83, 4.39, 44.52], [-10.52, 1.63, 44.35], [-5.15, 1.38, 44.36], [-2.46, 4.39, 44.18], [-6.51, 2.95, 42.82], [-9.15, 0.07, 42.82], [-1.11, 2.95, 42.82], [-3.82, 0.07, 42.82], [-2.47, 1.51, 41.46], [-5.15, 4.51, 41.29], [-10.52, 4.27, 41.29], [-7.83, 1.51, 41.12], [-1.15, 0.07, 39.76], [-3.79, 2.95, 39.76], [-6.48, 0.07, 39.76], [-9.19, 2.95, 39.75], [-7.83, 4.39, 38.39], [-10.52, 1.63, 38.22], [-5.15, 1.38, 38.22], [-2.46, 4.39, 38.05], [-6.51, 2.95, 36.69], [-9.15, 0.07, 36.69], [-1.11, 2.95, 36.69], [-3.82, 0.07, 36.69], [-2.47, 1.51, 35.33], [-5.15, 4.51, 35.16], [-10.52, 4.27, 35.16], [-7.83, 1.51, 34.99], [-1.15, 0.07, 33.62], [-3.79, 2.95, 33.62], [-6.48, 0.07, 33.62], [-9.19, 2.95, 33.62], [-7.83, 4.39, 32.26], [-10.52, 1.63, 32.09], [-5.15, 1.38, 32.09], [-2.46, 4.39, 31.92], [-6.31, 3.12, 30.62], [-9.66, 5.43, 30.54], [-0.76, 3.28, 30.6], [-3.59, 0.23, 30.53], [-2.17, 1.8, 29.13], [-4.82, 4.55, 28.96], [-0.12, 4.18, 27.7], [-8.02, 1.54, 29.42], [-0.44, 1.28, 27.12], [-2.89, 3.79, 27.13], [-6.4, 0.37, 28.03], [-8.87, 2.62, 27.43], [-7.5, 4.39, 26.47], [-5.11, 1.77, 26.42]], "relaxed_positions_A": [[-2.61, 3.59, 7.32], [-5.29, 2.18, 7.32], [-0.86, 3.67, 7.0], [-3.54, 2.1, 7.0], [-5.39, 4.79, 8.59], [-2.71, 0.98, 8.59], [-3.22, 4.67, 8.71], [-0.54, 1.09, 8.71], [-2.67, 3.79, 10.34], [-5.35, 1.97, 10.34], [-0.78, 3.68, 10.3], [-3.47, 2.08, 10.3], [-5.36, 4.75, 11.96], [-2.68, 1.01, 11.96], [-3.18, 4.67, 11.96], [-0.5, 1.09, 11.96], [-2.67, 3.81, 13.6], [-5.36, 1.96, 13.6], [-0.8, 3.65, 13.6], [-3.48, 2.11, 13.6], [-5.36, 4.75, 15.25], [-2.68, 1.01, 15.25], [-3.18, 4.67, 15.25], [-0.5, 1.09, 15.25], [-2.67, 3.81, 16.89], [-5.36, 1.96, 16.89], [-0.8, 3.65, 16.89], [-3.48, 2.11, 16.89], [-5.36, 4.75, 18.53], [-2.68, 1.01, 18.53], [-3.18, 4.67, 18.53], [-0.5, 1.09, 18.53], [-2.67, 3.81, 20.18], [-5.36, 1.96, 20.18], [-0.8, 3.65, 20.18], [-3.48, 2.11, 20.18], [-5.35, 4.76, 21.8], [-2.67, 1.0, 21.83], [-3.18, 4.65, 21.84], [-0.5, 1.09, 21.82], [-2.68, 3.76, 23.5], [-5.36, 1.94, 23.35], [-0.81, 3.66, 23.51], [-3.49, 2.05, 23.49], [-5.33, 4.6, 25.1], [-2.79, 0.91, 25.21], [-3.21, 4.54, 25.16], [-0.63, 1.03, 25.08], [-7.98, 3.59, 7.32], [-10.66, 2.18, 7.32], [-6.23, 3.67, 7.0], [-8.91, 2.1, 7.0], [-0.03, 4.79, 8.59], [-8.08, 0.98, 8.59], [-8.59, 4.67, 8.71], [-5.9, 1.09, 8.71], [-8.04, 3.79, 10.34], [-10.72, 1.97, 10.34], [-6.15, 3.68, 10.3], [-8.83, 2.08, 10.3], [-10.73, 4.75, 11.96], [-8.05, 1.01, 11.96], [-8.55, 4.67, 11.96], [-5.87, 1.09, 11.96], [-8.04, 3.81, 13.6], [-10.73, 1.96, 13.6], [-6.16, 3.65, 13.6], [-8.85, 2.11, 13.6], [-10.73, 4.75, 15.25], [-8.05, 1.01, 15.25], [-8.55, 4.67, 15.25], [-5.87, 1.09, 15.25], [-8.04, 3.81, 16.89], [-10.73, 1.96, 16.89], [-6.16, 3.65, 16.89], [-8.85, 2.11, 16.89], [-10.73, 4.75, 18.53], [-8.05, 1.01, 18.53], [-8.55, 4.67, 18.53], [-5.87, 1.09, 18.53], [-8.04, 3.81, 20.18], [-10.73, 1.96, 20.18], [-6.16, 3.65, 20.18], [-8.85, 2.11, 20.18], [-0.02, 4.74, 21.84], [-8.09, 1.04, 21.86], [-8.58, 4.7, 21.79], [-5.9, 1.07, 21.77], [-8.03, 3.86, 23.39], [-0.05, 1.94, 23.5], [-6.17, 3.62, 23.41], [-8.9, 2.19, 23.49], [-0.0, 4.7, 25.18], [-8.13, 1.26, 25.23], [-8.52, 4.89, 24.96], [-5.94, 1.02, 24.91], [-0.62, 1.19, 50.64], [-2.23, 5.08, 50.41], [-5.7, 2.42, 48.58], [-9.67, 0.48, 48.81], [-1.31, 3.01, 49.0], [-3.89, 0.53, 49.01], [-2.5, 1.67, 47.4], [-5.03, 4.65, 47.56], [-10.42, 4.16, 47.58], [-7.79, 1.51, 47.33], [-1.07, 0.02, 45.97], [-3.85, 3.11, 45.84], [-6.44, 0.04, 45.95], [-9.14, 2.97, 45.93], [-7.8, 4.4, 44.57], [-10.48, 1.65, 44.4], [-5.12, 1.4, 44.4], [-2.43, 4.41, 44.23], [-6.48, 2.97, 42.86], [-9.12, 0.08, 42.86], [-1.07, 2.96, 42.86], [-3.79, 0.08, 42.86], [-2.43, 1.52, 41.5], [-5.11, 4.53, 41.33], [-10.48, 4.28, 41.33], [-7.8, 1.52, 41.16], [-1.11, 0.08, 39.8], [-3.75, 2.97, 39.8], [-6.44, 0.08, 39.8], [-9.15, 2.96, 39.8], [-7.8, 4.4, 38.43], [-10.48, 1.65, 38.26], [-5.12, 1.4, 38.26], [-2.43, 4.41, 38.09], [-6.48, 2.97, 36.73], [-9.12, 0.08, 36.73], [-1.07, 2.96, 36.73], [-3.79, 0.08, 36.73], [-2.43, 1.52, 35.37], [-5.11, 4.53, 35.2], [-10.48, 4.28, 35.2], [-7.8, 1.52, 35.03], [-1.11, 0.08, 33.67], [-3.75, 2.97, 33.66], [-6.44, 0.08, 33.67], [-9.15, 2.96, 33.66], [-7.8, 4.4, 32.3], [-10.48, 1.65, 32.13], [-5.12, 1.4, 32.13], [-2.43, 4.41, 31.96], [-6.28, 3.12, 30.67], [-9.61, 5.45, 30.64], [-0.7, 3.32, 30.65], [-3.55, 0.26, 30.6], [-2.15, 1.84, 29.16], [-4.79, 4.55, 29.02], [-0.15, 4.12, 27.69], [-8.0, 1.55, 29.44], [-0.47, 1.28, 27.13], [-2.98, 3.76, 27.13], [-6.37, 0.36, 28.08], [-8.84, 2.66, 27.46], [-7.47, 4.42, 26.5], [-5.06, 1.77, 26.46]], "largest_force_eV_per_A": 0.037}, "notes_on_the_results": {"known_limit": "Our DFT code often warns that a k-mesh, which is shifted off Γ, lacks the crystal's symmetry. For 107 bulk crystals with that warning, the HSE06 gaps were within 0.1 eV of VASP's. Its effect on the slabs is untested. ", "warnings": ["MgGeAs₂'s bare levels, and so the dipole, are those of its partly filled plane, and may be far from a real surface's. So may the line-up, where the crystals hardly bond.", "The joined cell has rearranged, moving an atom of As in MgGeAs₂ by 1.4 Å, and another search could end elsewhere."]}, "run_times": ["structure search with the learned potential PET-MAD and D3 (160 atoms): 308 s on 16 vCPUs (Intel Xeon).", "r²SCAN+rVV10 potentials and edges of a bulk crystal in our DFT code, 2 runs (8 atoms): 5 to 6 s each on 16 vCPUs (AMD EPYC).", "HSE06 band edges of a bulk crystal in our DFT code, 2 runs (8 atoms): 9 to 21 s each on 16 vCPUs (AMD EPYC).", "r²SCAN+rVV10 relaxation of a slab in our DFT code, 7 runs (64 to 160 atoms): 66 to 646 s each on 16 vCPUs (AMD EPYC).", "r²SCAN+rVV10 single point of a slab in our DFT code, 7 runs (64 to 160 atoms): 23 to 227 s each on 16 vCPUs (AMD EPYC)."]}